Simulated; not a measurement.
{"material": "amorphous Sb₁₀As₉Si₅S₇₆", "family": "chalcogenide glasses", "design": {"Ge": 0, "As": 9, "Sb": 10, "Si": 5, "Ga": 0, "chalcogens": {"S": 100}}, "nominal_atomic_percent": {"Sb": 10, "As": 9, "Si": 5, "S": 76.0}, "method": "One small cell of this glass. Two learned potentials were used, both NEPs fitted to r²SCAN-D3. The second is the first, fitted further with 1,739 structures of Sb with S, Se or Te. The second quenched this cell from the melt, at the density of its own larger glasses. The first's quench, which is also among the runs, only gave the glass's own record its density. r²SCAN-D3 in the DFT code relaxed the atoms without spin, with the volume held, and HSE06 was run on the result. A gap lies between a cell's highest filled and lowest empty levels at Γ. The gap without tail states leaves about four orbitals per hundred atoms out of each band. The formation energy is from the elements' crystals, with no correction. The quench is many orders of magnitude faster than any real melt's, and the glass has no hydrogen or pores, so a deposited film may be denser or lighter. This composition may crystallise or unmix when it is really melted. The potentials' structures are approximate, which can leave the gaps a little too narrow, and the second's haven't been compared with measurements. No glass with Sb and without Ge was compared with measurements.", "check_against_measurements": "None of these values has been checked against measurements.", "atoms_in_the_cell": {"As": 7, "S": 63, "Sb": 9, "Si": 4}, "shows_crystalline_order": false, "formation_energy_ev_per_atom": -0.115, "r2scan_gap_ev": null, "r2scan_gap_without_tail_states_ev": 1.894, "hse06_gap_ev": null, "hse06_gap_without_tail_states_ev": 2.482, "relaxation": {"converged": true, "largest_force_left_ev_per_angstrom": 0.035}, "structure_from_the_learned_potential": {"cubic_cell_side_angstrom": 13.187, "positions_angstrom": {"As": [[11.262, 0.175, 2.394], [2.948, 2.452, 5.395], [6.286, 7.166, 3.911], [12.987, 0.966, 8.289], [6.503, 0.188, 4.516], [7.241, 7.29, 12.823], [9.908, 8.107, 8.419]], "S": [[3.883, 3.289, 2.33], [3.73, 5.329, 2.136], [3.491, 2.395, 11.402], [13.025, 7.905, 8.752], [10.571, 7.891, 6.292], [1.725, 2.037, 12.362], [2.399, 10.504, 8.206], [7.531, 11.189, 13.097], [11.828, 1.091, 10.222], [11.687, 2.035, 1.147], [1.478, 6.981, 8.126], [7.451, 11.724, 3.349], [9.726, 2.62, 1.026], [2.926, 4.459, 6.37], [8.636, 8.523, 11.474], [11.692, 11.998, 0.688], [0.016, 13.119, 3.683], [1.171, 2.686, 8.804], [10.375, 5.882, 12.767], [11.19, 6.465, 2.967], [4.583, 5.649, 11.678], [1.174, 6.879, 4.432], [7.19, 10.01, 11.5], [5.389, 11.316, 7.096], [7.98, 5.65, 4.156], [1.828, 11.852, 9.784], [8.477, 6.348, 8.645], [11.293, 11.579, 6.45], [1.454, 0.544, 2.391], [5.115, 6.194, 7.968], [10.184, 2.96, 7.633], [3.831, 7.295, 10.671], [4.815, 3.003, 4.125], [8.706, 1.536, 7.674], [6.585, 5.622, 11.371], [9.479, 11.234, 9.15], [11.654, 5.031, 9.316], [11.729, 2.079, 6.649], [4.093, 9.378, 3.657], [6.47, 0.244, 10.115], [7.384, 4.779, 5.928], [8.743, 3.123, 10.898], [12.19, 6.74, 10.234], [4.338, 12.757, 4.199], [11.558, 9.889, 3.554], [2.669, 8.761, 0.421], [5.589, 5.966, 1.71], [1.218, 10.654, 11.235], [5.156, 7.835, 9.266], [7.463, 8.626, 2.706], [3.075, 10.174, 12.259], [3.877, 1.292, 7.152], [0.07, 3.809, 4.041], [2.338, 12.163, 1.415], [2.066, 11.505, 6.462], [8.33, 9.798, 8.205], [7.001, 12.489, 6.614], [11.338, 10.949, 8.399], [12.16, 8.679, 0.211], [8.688, 5.891, 0.766], [6.471, 1.797, 0.254], [0.498, 5.69, 1.052], [6.852, 8.283, 6.041]], "Sb": [[1.967, 9.93, 2.539], [4.939, 0.447, 12.085], [13.066, 3.165, 10.852], [10.431, 9.975, 1.39], [5.828, 10.357, 2.013], [9.783, 9.997, 5.234], [8.625, 1.215, 12.407], [7.029, 2.48, 9.279], [0.573, 5.193, 6.182]], "Si": [[11.826, 6.72, 0.961], [7.06, 6.515, 7.112], [3.903, 12.559, 6.241], [0.002, 5.697, 3.129]]}}, "structure_relaxed_by_dft": {"cubic_cell_side_angstrom": 13.187, "positions_angstrom": {"As": [[11.313, 0.034, 2.779], [2.463, 2.752, 5.459], [5.667, 7.424, 3.754], [0.739, 1.054, 9.28], [6.226, 0.561, 3.727], [7.081, 7.048, 12.867], [9.651, 8.523, 8.466]], "S": [[3.897, 3.036, 2.495], [3.13, 4.651, 1.467], [3.979, 1.815, 10.642], [0.778, 7.991, 9.797], [10.216, 8.103, 6.349], [3.112, 1.712, 12.513], [3.638, 10.057, 7.666], [7.522, 11.131, 13.017], [12.858, 0.269, 11.161], [11.4, 2.042, 1.711], [0.306, 8.322, 7.973], [6.957, 11.661, 3.303], [9.376, 2.284, 1.491], [1.965, 4.319, 6.998], [8.631, 8.267, 11.823], [11.095, 12.116, 0.836], [0.372, 13.03, 3.274], [0.861, 3.173, 10.077], [10.194, 5.627, 12.841], [10.702, 6.596, 2.972], [4.91, 4.639, 11.936], [0.724, 6.965, 4.532], [7.409, 9.888, 11.402], [5.879, 12.171, 6.724], [7.472, 6.0, 3.838], [4.344, 10.82, 9.449], [7.702, 7.338, 8.684], [11.905, 11.411, 6.484], [1.494, 0.033, 1.592], [4.898, 5.919, 7.7], [11.254, 3.054, 8.167], [3.209, 5.729, 10.473], [4.274, 3.722, 4.391], [9.391, 2.715, 7.448], [6.47, 5.476, 11.068], [10.089, 11.742, 9.212], [11.223, 6.227, 9.291], [12.4, 1.405, 7.626], [3.639, 9.674, 3.32], [7.376, 0.217, 9.839], [7.113, 5.219, 5.712], [9.349, 3.056, 11.08], [12.517, 6.687, 10.637], [4.001, 0.068, 4.034], [11.574, 10.019, 3.656], [2.146, 8.243, 13.098], [4.646, 5.734, 0.701], [3.032, 10.7, 11.008], [4.355, 6.944, 9.497], [6.754, 8.629, 2.151], [3.765, 9.096, 12.24], [3.58, 1.623, 7.109], [12.553, 3.934, 4.274], [1.531, 11.428, 0.535], [2.467, 11.523, 6.793], [8.683, 10.676, 8.156], [6.899, 0.587, 5.925], [11.82, 10.91, 8.46], [11.808, 8.751, 0.292], [8.436, 5.564, 0.714], [6.573, 1.551, 13.181], [0.128, 5.784, 1.21], [6.32, 8.621, 5.66]], "Sb": [[1.578, 9.487, 2.076], [5.566, 0.059, 11.517], [0.624, 2.201, 12.321], [10.152, 9.997, 1.677], [5.347, 10.675, 1.674], [9.89, 10.371, 5.435], [8.903, 1.066, 12.534], [7.722, 2.632, 9.376], [13.058, 5.338, 6.257]], "Si": [[11.43, 6.786, 0.999], [6.621, 6.944, 6.905], [3.977, 12.949, 6.152], [12.691, 5.8, 3.268]]}}, "notes_on_the_results": {"why_null": "Values of r2scan_gap_ev and hse06_gap_ev that aren't known to be sound are left out."}, "run_times": ["the first learned potential's quench at 0.5 K/ps in LAMMPS, 4 melts to a run, 4 runs (400 atoms): 6,314 to 6,529 s each on 4 vCPUs (AMD EPYC).", "the second learned potential's quench at 0.5 K/ps in LAMMPS, 16 melts to a run: 5,709 s on 16 vCPUs (AMD EPYC).", "the second learned potential's quench of small cells in LAMMPS, 6 cells to a run: 131 s on 8 vCPUs (AMD EPYC).", "r²SCAN-D3 relaxation of the atoms in the DFT code, 6 cells to a run: 441 s on 16 vCPUs (Intel Xeon).", "HSE06 single point, 6 cells to a run: 129 s on 16 vCPUs (Intel Xeon).", "r²SCAN-D3 single point, 6 cells to a run: 76 s on 16 vCPUs (Intel Xeon)."]}